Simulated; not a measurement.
{"formula": "CsCmS2", "space_group": "R-3m", "property": "Bader charges", "method": {"name": "r²SCAN+rVV10, with Bader's analysis of the density", "program": "our DFT code", "known_error": "In our tests on over 100 crystals, our DFT code's and VASP's mean charges of an element differed by 0.01 e in the median, and by about 0.3 e at most, in perchlorates, where our DFT code's match a calculation with all the electrons."}, "notes": ["A Bader charge is not an oxidation state: in a salt it's usually smaller, and in an alloy it also counts how the atoms share the space.", "Our own script averages the atoms' charges, and gives any maximum of the density on a bond between two like atoms of a non-metal or metalloid to those atoms.", "The values leave out spin–orbit coupling.", "The remaining notes are on the crystal's structure and ground state.", "Nearly all the compounds of Cm from which the hull is built are copies of like elements' compounds, so a missing competing phase is likelier than usual.", "A non-collinear magnetic order, of which none was calculated, may be lower.", "The gap in r²SCAN+rVV10 is typically 20 to 30% too narrow, by our tests.", "With spin–orbit coupling a gap in r²SCAN+rVV10 is usually too narrow, so it needn't be nearer the real one than the gap without.", "r²SCAN+rVV10 can choose the wrong magnetic order, or give one to a crystal that really has none."], "structure": {"cell": {"a": 4.146, "c": 24.111}, "sites": [["Cs", "3a", 0, 0, 0], ["Cm", "3b", 0, 0, 0.5], ["S", "6c", 0, 0, 0.2286]], "relaxed_in": "r²SCAN+rVV10", "starting_structure": "a guess, made by putting other elements into another crystal's structure, with its cell estimated from like compounds, by learned potentials and a fit to DFT's volumes"}, "values": {"mean_charges_e": {"Cs": 0.78, "Cm": 1.86, "S": -1.32}, "mean_basin_volumes_Å3": {"Cs": 35.8, "Cm": 19.9, "S": 31.9}}, "ground_state": {"method": "r²SCAN+rVV10", "program": "our DFT code", "energy_above_hull_meV_per_atom": 0, "magnetic_order": "antiferromagnetic"}, "run_times": {"this_property": ["Our DFT code, r²SCAN+rVV10 single point with Bader charges (8 atoms, 196 k-points, spin-polarised): 19 s on 16 vCPUs (Intel Xeon)."]}}